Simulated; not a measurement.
{"formula": "ScB12H12", "space_group": "C2/c", "property": "orbital make-up of the electronic states", "method": {"name": "r²SCAN, with Löwdin's projections of the states", "program": "our DFT code", "known_error": "In our tests on 61 crystals, our DFT code and VASP agreed within 0.05 eV on a centre and 1 point on a share nine times in ten, but another choice of orbitals often changes a share by 10 to 60% of itself, and typically moves a centre by 0.1 eV, or by 0.3 for an early metal's d and 0.7 for a metal's p."}, "notes": ["Our DFT code projects the states on free atoms' orbitals, made orthogonal by Löwdin's method, and our own script averages over energy, so counts and shares are approximate.", "A shell's centre is the mean energy of the middle 80% of its filled states, over all its element's atoms, and its marks are the means around their 10% and 90% points. Its count includes its share of the bonds, so a formally empty shell has one too.", "Energies are from the valence-band top, and states are counted down to −12 eV, or −17 for Sc 3d and B 2p. A shell may have gaps between its marks, so its centre is a mean and needn't be a level. Weight in a distant band can pull a mark far out, and the centre too.", "The shares of the highest filled and the lowest empty state are means over any states that are degenerate with them. Those within 0.3 eV can differ, since a flatter band nearby can outweigh that state.", "The rest of the states lies in shells that aren't named, such as most elements' outer s, or in no orbital, as between the atoms. Most metals' empty p shells aren't projected on, so their neighbours' counts and shares take in part of that weight.", "The d shell of Sc is wide enough to take in part of the neighbours' states, so its weight in the filled states can be too high.", "The remaining notes are on the crystal's structure and ground state.", "r²SCAN can choose the wrong magnetic order, or give one to a crystal that really has none."], "caution": "The crystal's structure or ground state is in some doubt; see the notes after the results.", "values": {"filled_shells": {"Sc 3d": {"electrons_per_atom": 1.6, "centre_eV": -2.7, "lower_mark_eV": -8.1, "upper_mark_eV": 0.0}, "B 2p": {"electrons_per_atom": 2.4, "centre_eV": -6.13, "lower_mark_eV": -11.1, "upper_mark_eV": -4.0}, "H 1s": {"electrons_per_atom": 0.9, "centre_eV": -6.32, "lower_mark_eV": -9.2, "upper_mark_eV": -4.1}}, "shares_within_0.3_eV_of_the_valence_band_top_percent": {"Sc 3d": 85, "B 2p": 7, "H 1s": 2, "the rest": 5}, "shares_within_0.3_eV_of_the_conduction_band_bottom_percent": {"Sc 3d": 75, "B 2p": 16, "H 1s": 4, "the rest": 4}, "shares_of_the_highest_filled_state_percent": {"Sc 3d": 86, "B 2p": 9, "H 1s": 1, "the rest": 4}, "shares_of_the_lowest_empty_state_percent": {"Sc 3d": 79, "B 2p": 13, "H 1s": 4, "the rest": 4}}, "structure": {"cell": {"a": 6.516, "b": 12.027, "c": 12.059, "beta": 92.03}, "sites": [["Sc", "4e", 0, 0.1793, 0.25], ["B", "8f", 0.042, 0.1545, 0.8908], ["B", "8f", 0.0882, 0.0358, 0.807], ["B", "8f", 0.0901, 0.2739, 0.8073], ["B", "8f", 0.1636, 0.2276, 0.6748], ["B", "8f", 0.1667, 0.0809, 0.6732], ["B", "8f", 0.2438, 0.1547, 0.7962], ["H", "8f", 0.0746, 0.1548, -0.0117], ["H", "8f", 0.0822, 0.3419, 0.1672], ["H", "8f", 0.154, 0.0481, 0.3506], ["H", "8f", 0.1629, 0.3571, 0.8467], ["H", "8f", 0.2149, 0.2224, 0.3812], ["H", "8f", 0.2146, 0.4688, 0.3801]], "relaxed_in": "r²SCAN", "starting_structure": "a guess, made by putting other elements into another crystal's structure, and relaxing or resizing it with learned potentials"}, "ground_state": {"method": "r²SCAN", "program": "our DFT code", "energy_above_hull_meV_per_atom": 0, "magnetic_order": "antiferromagnetic"}, "notes_on_the_results": {"notes": ["The remaining notes are on the crystal's structure and ground state.", "Without a U, the gap in r²SCAN of a compound with moments on an open d shell can be several times too narrow."]}, "run_times": {"this_property": ["Our DFT code, r²SCAN single point with density of states (50 atoms, 75 k-points, 500-point k-mesh for the density of states, spin-polarised): 8.9 min on 16 vCPUs (Intel Xeon)."]}}